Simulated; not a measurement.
{"series": "Adsorption of the hydrides of Ge, As, Se and Br on AlN(0001), with NH₂ on three in four of the top Al atoms and NH₃ on the rest", "what_changes": "the element", "about": "These values are gathered from the members' own records, and the series may have further members that aren't given here. A pair of members is compared in the methods that have both. The methods disagree on it if two put it in opposite orders, each by more than any stated margin, and it's otherwise too close to tell if one is within that margin. Signs are counted likewise. A percentage is null where the mean size is within the margin. Agreement between methods doesn't show that they're right.", "quantities": [{"quantity": "adsorption energy, in eV", "methods_and_checks": ["Plane-wave PAW DFT, with one adsorbate in a periodic slab's cell. A learned potential proposed the poses, r²SCAN+rVV10 relaxed the best, and the other functionals took its lowest structure, which they relaxed again on metals and left as it was elsewhere, so another form may be lower in them. Each value is for the lowest structure found in which the adsorbate stays whole, counted from the clean slab and the free adsorbate, and is negative for binding. A member that reacted in every start, or in effect in its lowest structure, is missing. Reactions weren't searched for and no barrier was calculated, so a member with no remark on a lower product may be only metastable too. Members can also differ in their cell, as each one's coverage shows, and unlike surfaces in their slab's thickness and in how fully they're ended."], "members": [{"member": "GeH4", "note": "1.0 per nm²; no bond to the surface; its class is unchecked against measurements", "r²SCAN+rVV10": -0.22, "rev-vdW-DF2": -0.19, "RPBE-D3": -0.23, "HSE06-D3": -0.27, "ωB97M-V": -0.25}, {"member": "AsH3", "note": "1.0 per nm²; no bond to the surface; its class is unchecked against measurements", "r²SCAN+rVV10": -0.23, "rev-vdW-DF2": -0.2, "RPBE-D3": -0.24, "HSE06-D3": -0.29, "ωB97M-V": -0.25}, {"member": "HBr", "note": "1.0 per nm²; no bond to the surface; the search also met a lower product of a reaction, at -1.38 eV in r²SCAN+rVV10; its class is unchecked against measurements", "r²SCAN+rVV10": -0.22, "rev-vdW-DF2": -0.19, "RPBE-D3": -0.22, "HSE06-D3": -0.24, "ωB97M-V": -0.21}], "agreement": {"margin": 0.05, "all methods": {"on_each_member's_sign": {"agree": 3, "disagree": 0}, "on_each_pair's_order": {"agree": 0, "disagree": 0, "too_close_to_tell": 3}}, "rev-vdW-DF2 against r²SCAN+rVV10": {"on_each_member's_sign": {"agree": 3, "disagree": 0}, "on_each_pair's_order": {"agree": 0, "disagree": 0, "too_close_to_tell": 3}, "mean_difference": 0.03, "mean_absolute_difference_as_percent_of_the_mean_size": 13.4, "mean_absolute_difference_in_changes_between_members_as_percent_of_their_mean_size": null}, "RPBE-D3 against r²SCAN+rVV10": {"on_each_member's_sign": {"agree": 3, "disagree": 0}, "on_each_pair's_order": {"agree": 0, "disagree": 0, "too_close_to_tell": 3}, "mean_difference": -0.00667, "mean_absolute_difference_as_percent_of_the_mean_size": 3.0, "mean_absolute_difference_in_changes_between_members_as_percent_of_their_mean_size": null}, "HSE06-D3 against r²SCAN+rVV10": {"on_each_member's_sign": {"agree": 3, "disagree": 0}, "on_each_pair's_order": {"agree": 0, "disagree": 0, "too_close_to_tell": 3}, "mean_difference": -0.0433, "mean_absolute_difference_as_percent_of_the_mean_size": 19.4, "mean_absolute_difference_in_changes_between_members_as_percent_of_their_mean_size": null}, "ωB97M-V against r²SCAN+rVV10": {"on_each_member's_sign": {"agree": 3, "disagree": 0}, "on_each_pair's_order": {"agree": 0, "disagree": 0, "too_close_to_tell": 3}, "mean_difference": -0.0133, "mean_absolute_difference_as_percent_of_the_mean_size": 9.0, "mean_absolute_difference_in_changes_between_members_as_percent_of_their_mean_size": null}}}]}